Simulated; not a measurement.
{"formula": "Fr2AuAs", "space_group": "Cmcm", "property": "relaxed structure and formation energy", "method": {"name": "r²SCAN+rVV10", "program": "dft", "known_error": "On compounds with a large volume per atom in our tests, it missed measured formation enthalpies by 0.06 eV per atom and volumes by 1.7% on average."}, "notes": ["A learned potential took the relaxation's first steps, and DFT finished it. No distortion of lower symmetry was looked for, except any that an order of spins or orbitals brings, so the crystal may be unstable against one.", "The values with spin–orbit coupling rest on a further run, with no atom moved. All the others leave it out.", "The hull is built from a list of measured and predicted phases of these elements, in the same method. Most of those were relaxed by a learned potential and then loosely by DFT, which in a few left the potential's cell as it was.", "Our list of phases has no other structure of this formula, so none was compared.", "Nearly all the compounds of Fr from which the hull is built are copies of like elements' compounds, so a missing competing phase is likelier than usual.", "Francium has no stable isotope, so this crystal is radioactive."], "caution": "Some of these results are doubtful; see the notes after them.", "values": {"formation_energy_eV_per_atom": -0.56, "energy_above_hull_meV_per_atom": 0, "band_gap_eV": 0.93, "gap_is_direct": false, "least_direct_gap_eV": 1.02, "density_g_per_cm3": 7.98, "volume_Å3_per_atom": 37.36, "magnetic_order": "none", "formation_energy_with_spin_orbit_eV_per_atom": -0.562, "band_gap_with_spin_orbit_eV": 0.89, "least_direct_gap_with_spin_orbit_eV": 1.0, "dimensions_of_bonding": 3, "is_polar": false, "nearest_neighbours_Å": {"Au–As": 2.5, "Fr–Au": 3.7}, "neighbours": {"Fr": "4 Au (2 at 3.70 and 2 at 4.27 Å), 4 As (1 at 3.77, 1 at 3.82 and 2 at 3.99 Å) and 7 Fr at 3.87 to 4.29 Å", "Au": "2 As at 2.50 Å (180° apart), 2 Au at 3.39 Å and 8 Fr (4 at 3.70 and 4 at 4.27 Å)", "As": "2 Au at 2.50 Å (86° apart) and 8 Fr (2 at 3.77, 2 at 3.82 and 4 at 3.99 Å)"}, "lowest_mixture_of_other_formulas": [{"formula": "Fr5AuAs2", "space_group": "P6_3/mmc", "share_of_atoms": 0.5, "formation_energy_eV_per_atom": -0.485, "structure_is_by_analogy": true}, {"formula": "Fr3Au3As2", "space_group": "R-3m", "share_of_atoms": 0.5, "formation_energy_eV_per_atom": -0.545, "structure_is_by_analogy": true}], "energy_above_that_mixture_meV_per_atom": -45}, "structure": {"cell": {"a": 11.302, "b": 7.791, "c": 6.789}, "sites": [["Fr", "8g", 0.171, 0.342, 0.25], ["Au", "4a", 0, 0, 0], ["As", "4c", 0, 0.7648, 0.25]], "relaxed_in": "r²SCAN+rVV10", "before_relaxation": {"source": "a guess, made by putting other elements into another crystal's structure, with its cell estimated from like compounds, by learned potentials and a fit to DFT's volumes", "space_group": "Cmcm", "cell": {"a": 11.335, "b": 7.971, "c": 6.917}, "sites": [["Fr", "8g", 0.1697, 0.3421, 0.25], ["Au", "4a", 0, 0, 0], ["As", "4c", 0, 0.7652, 0.25]]}}, "notes_on_the_results": {"notes": ["The formation energy is relative to bcc Fr (a calculated form, as the solid has never been made), fcc Au and grey As.", "The relaxed crystal is itself among the listed phases, one built by analogy with a form of Na₂AuAs.", "No moments survive from a start with parallel spins.", "The band gap is indirect, from Γ to the zone-boundary point k = (0.5, 0.5, 0). The least direct gap lies at a point near k = (0, 0.05, 0). Here k is in the reciprocal axes of the conventional cell.", "At its size, the gap in r²SCAN+rVV10 is typically 20 to 40% too narrow, by our tests, and can be under half the real one."]}, "run_times": {"relaxation_and_ground_state": ["The learned potential PET-MAD, first guess at the structure, which DFT may not use (8 atoms): 8 s on 4 vCPUs (Intel Xeon).", "r²SCAN+rVV10 single point, 2 runs (8 atoms): 21 s (3×3×3 k-mesh) and 63 s (36 k-points, spin-polarised) on 4 vCPUs (Intel Xeon).", "r²SCAN+rVV10 relaxation, 3 runs (8 atoms): from 17 s (72 k-points, 2 steps) to 64 s (60 k-points, 10 steps) on 16 vCPUs (Intel Xeon), summing to 1.8 min.", "r²SCAN+rVV10 single point with band energies, 5 runs (8 atoms, 36 k-points): from 29 s (bands at 6 k-points) to 68 s (bands at 56 k-points) on 4 vCPUs (Intel Xeon), summing to 3.3 min.", "r²SCAN+rVV10+SOC single point with band energies (8 atoms, 3×3×3 k-mesh, bands at 12 k-points): 48 s on 16 vCPUs (Intel Xeon).", "Together these used 61 vCPU-minutes."]}}